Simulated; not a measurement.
{"material": "Cmc2₁ BaMgF₄(010) on Pm-3m Sr₃BiN(110)", "family": "junctions of semiconductors and insulators", "design": {"substrate": "Sr3BiN", "film": "BaMgF4", "fit": 1}, "method": "One abrupt interface between two stoichiometric slabs in vacuum, at 0 K, with the film strained to the substrate. Indices are on the axes of each space group's standard setting. Each crystal was relaxed beforehand in r²SCAN+rVV10 in VASP. The learned potential PET-MAD ranked its faces and endings, and with D3 chose the arrangement, and but for magnetic metals and some other magnets set the film's thinning and inner displacements and each slab's far face, which DFT holds as they are. r²SCAN+rVV10 in our DFT code (PAW, 480 eV, dipole correction) relaxed up to 6 Å on each side of the interface, and the same atoms of each slab alone, for up to three pairs of endings. The values are those of the pair with the highest work of separation less the cost of its two cuts, which is the potential's less what the bare slabs gain in DFT. Band edges are those of the unstrained bulk crystals in HSE06, plus any spin–orbit shift, lined up by the atoms' potentials in each slab's middle, and followed to the interface along any field there. The spin–orbit shifts of Sr₃BiN are HSE06's own, on that build. They're how far the whole zone's edges move, against the mean potential, when the coupling is turned on. The spin–orbit shifts of BaMgF₄ are from r²SCAN in VASP.", "check_against_measurements": {"summary": "The valence offsets were compared with published measurements on 103 pairs, whatever face was measured, and the conduction offsets on 40, many of them derived from measured gaps. They were 0.91 and 0.93 eV off (root mean square). Half of the valence offsets were within 0.38 eV, but 19 missed by over 1 eV, and the worst by 3.9 eV. Sorted afterwards, those with a face that is said to be made neutral by a partly filled plane, or with a warning of a field, did no better than predicting no change, and those with a gap of over 6 eV were about 1.2 eV off. The work and the dipole are unchecked. About a fifth of the library was added after this comparison: most of its magnets, ordered alloys and semimetals, every crystal of over 24 atoms, and those with Pr, Nd or a noble gas.", "properties": {"valence offset": {"bar": "missed, with a mean error in a change of 0.92 eV, against a bar of 0.35 and 1.76 for predicting no change", "least_change_taken_as_resolved": "0.95 eV"}, "conduction offset": {"bar": "missed, with a mean error in a change of 0.70 eV, against a bar of 0.35 and 1.42 for predicting no change", "least_change_taken_as_resolved": "0.95 eV"}}}, "known_limit": "Our DFT code often warns that a k-mesh, which is shifted off Γ, lacks the crystal's symmetry. For 107 bulk crystals with that warning, the HSE06 gaps were within 0.1 eV of VASP's. Its effect on the slabs is untested.", "warnings": ["Nothing tests how far the two crystals would react in time, or whether this interface could be grown. Other faces, endings or oxygen contents can give very different values."], "caution": "Some of these results are doubtful; see the notes after them.", "substrate": {"formula": "Sr3BiN", "space_group": "Pm-3m", "lattice_lengths_A": [5.209, 5.209, 5.209], "face": "(110)", "cells_in_the_ending": 1, "outer_planes_before_relaxing": "Sr, SrBiN at 1.8 Å (the cut goes through a plane of Sr₂, and leaves it partly filled, with Sr)", "on_the_relaxed_bare_face": "each element's outermost atom lies at a depth of 0.0 Å for Sr, 1.4 Å for N and 1.5 Å for Bi", "hse06_gap_eV": 0.58, "r2scan_rvv10_gap_without_spin_orbit_coupling_eV": 0.55, "spin_orbit_coupling_included": true, "bare_ionisation_energy_eV": 1.77, "bare_electron_affinity_eV": 1.19}, "film": {"formula": "BaMgF4", "space_group": "Cmc2_1", "lattice_lengths_A": [4.108, 14.245, 5.765], "face": "(010)", "cells_in_the_ending": 1, "outer_planes_before_relaxing": "F, F at 0.4 Å, Ba at 0.7 Å, MgF at 1.6 Å", "on_the_relaxed_bare_face": "each element's outermost atom lies at a depth of 0.0 Å for F, 0.9 Å for Ba and 1.4 Å for Mg", "note": "The lattice lengths are the unstrained crystal's, and the bare levels the strained film's.", "hse06_gap_eV": 9.46, "r2scan_rvv10_gap_without_spin_orbit_coupling_eV": 8.11, "spin_orbit_coupling_included": true, "bare_ionisation_energy_eV": 9.88, "bare_electron_affinity_eV": 0.41}, "fit": "3 cells of BaMgF₄(010) on 2 of Sr₃BiN(110), with [10-1] along [1-10], in 76.7 Å² and 168 atoms; the film is strained by +4.3% and +3.5% in the plane and −2.5% along its normal", "values": {"valence_offset_eV": -7.65, "conduction_offset_eV": 1.24, "work_of_separation_J_per_m2": 0.7, "shortest_distance_across_A": 2.4, "interface_dipole_eV": 0.46, "alignment": "straddling (type I), with the lower conduction edge in Sr₃BiN and the higher valence edge in Sr₃BiN"}, "standard_errors": {}, "definitions": {"valence_offset_eV": "The film's valence edge less the substrate's.", "conduction_offset_eV": "The film's conduction edge less the substrate's.", "work_of_separation_J_per_m2": "The energy to part the interface into two relaxed slabs, with the film still strained.", "shortest_distance_across_A": "The shortest distance between an atom of the substrate and one of the film.", "interface_dipole_eV": "How far joining raises the film's levels against the substrate's, from where a common vacuum level puts them."}, "search": ["the learned potential PET-MAD, with D3's dispersion, relaxed 32 placings, and has a work of separation of 0.88 J/m² for this one", "Sr₃BiN ends, before relaxing and in one cell of its face, in Sr, SrBiN at 1.8 Å (the cut goes through a plane of Sr₂, and leaves it partly filled, with Sr)", "BaMgF₄ ends, before relaxing and in one cell of its face, in F, F at 0.4 Å, Ba at 0.7 Å, MgF at 1.6 Å"], "other_endings": [], "bonding": "shortest distance across 2.40 Å (F–Sr, the film's atom first); contacts within 1.17 times their covalent radii and 0.7 Å of both atoms' shortest: F–Sr 7.8 per nm² at 2.40–2.83 Å, Ba–N 1.3 per nm² at 2.51 Å, Ba–Bi 1.3 per nm² at 4.25 Å", "structure": {"cell_A": [[0.0, 7.367, 0.0], [-10.418, 0.0, 0.0], [0.0, 0.0, 56.0]], "symbols": "Sr Sr Bi N Sr Sr Sr Bi N Sr Sr Sr Bi N Sr Sr Sr Bi N Sr Sr Sr Bi N Sr Sr Sr Bi N Sr Sr Sr Bi N Sr Sr Sr Bi N Sr Sr Sr Bi N Sr Sr Sr Bi N Sr Sr Sr Bi N Sr Sr Sr Bi N Sr F F Ba Mg F F F F Mg Ba F F F F Ba Mg F F F F Mg Ba F F F F Ba Mg F F F F Mg Ba F F F F Ba Mg F F F F Mg Ba F F F F Ba Mg F F F F Mg Ba F F F F Ba Mg F F F F Mg Ba F F F F Ba Mg F F F F Mg Ba F F F F Ba Mg F F F F Mg Ba F F F F Ba Mg F F F F Mg Ba F F", "substrate_atoms": 60, "positions_from_the_learned_potential_A": [[-2.6, 2.09, 6.85], [-5.21, 7.15, 8.17], [-5.21, 3.57, 8.38], [-2.61, 0.22, 8.24], [-2.6, 5.4, 9.91], [-2.6, 1.71, 10.26], [-5.21, 3.68, 11.93], [-5.21, 0.0, 11.93], [-2.6, 3.68, 11.93], [-2.6, 1.84, 13.77], [-2.6, 5.53, 13.77], [-5.21, 0.0, 15.62], [-5.21, 3.68, 15.62], [-2.6, 0.0, 15.62], [-2.6, 5.53, 17.46], [-2.6, 1.84, 17.46], [-5.21, 3.68, 19.3], [-5.21, 0.0, 19.3], [-2.6, 3.68, 19.3], [-2.6, 1.84, 21.14], [-2.6, 5.53, 21.14], [-5.23, 0.07, 23.01], [-5.23, 3.64, 22.95], [-2.6, 0.02, 22.9], [-2.57, 5.37, 24.63], [-2.52, 1.78, 24.92], [-4.96, 3.33, 27.0], [-5.26, 7.29, 26.42], [-2.6, 3.9, 26.64], [-2.58, 6.06, 27.91], [-7.81, 2.09, 6.85], [-10.42, 7.15, 8.17], [-10.42, 3.57, 8.38], [-7.82, 0.22, 8.24], [-7.81, 5.4, 9.91], [-7.81, 1.71, 10.26], [0.0, 3.68, 11.93], [0.0, 0.0, 11.93], [-7.81, 3.68, 11.93], [-7.81, 1.84, 13.77], [-7.81, 5.53, 13.77], [0.0, 0.0, 15.62], [0.0, 3.68, 15.62], [-7.81, 0.0, 15.62], [-7.81, 5.53, 17.46], [-7.81, 1.84, 17.46], [0.0, 3.68, 19.3], [0.0, 0.0, 19.3], [-7.81, 3.68, 19.3], [-7.81, 1.84, 21.14], [-7.81, 5.53, 21.14], [-10.4, 0.05, 22.97], [-10.4, 3.65, 22.91], [-7.83, 7.29, 22.94], [-7.84, 5.44, 24.65], [-7.88, 1.84, 25.19], [-0.23, 3.43, 27.39], [-0.01, 7.31, 26.43], [-7.82, 3.56, 27.16], [-7.77, 5.88, 27.98], [-3.12, 0.07, 49.15], [-4.84, 2.51, 48.68], [-2.21, 2.47, 48.29], [-2.35, 6.35, 47.73], [-0.68, 0.3, 47.52], [-3.41, 0.48, 46.69], [-5.18, 2.99, 46.08], [-2.43, 2.79, 45.38], [-4.12, 1.49, 45.19], [-0.52, 0.07, 44.36], [-3.21, 0.2, 44.05], [-4.81, 2.46, 43.64], [-1.34, 1.23, 42.2], [-6.69, 1.43, 41.79], [-3.99, 1.3, 41.47], [-0.66, 0.26, 40.66], [-2.44, 6.47, 40.49], [-1.71, 1.76, 39.77], [-3.45, 4.21, 39.12], [-4.17, 1.56, 38.4], [-2.39, 2.72, 38.24], [-2.25, 6.21, 37.42], [-1.48, 1.43, 37.11], [-6.55, 1.23, 36.7], [-3.08, 0.0, 35.26], [-4.95, 2.66, 34.85], [-2.24, 2.51, 34.62], [-2.36, 6.41, 33.73], [-0.72, 0.29, 33.53], [-3.41, 0.43, 32.63], [-5.14, 2.92, 32.17], [-5.82, 0.24, 31.11], [-4.13, 1.53, 31.05], [-4.27, 5.15, 31.04], [-3.13, 0.1, 30.0], [-4.81, 2.77, 29.56], [-6.59, 4.98, 49.15], [-8.32, 0.05, 48.68], [-5.69, 0.02, 48.29], [-5.82, 3.9, 47.73], [-4.15, 5.21, 47.52], [-6.88, 5.4, 46.69], [-8.66, 0.54, 46.08], [-5.91, 0.33, 45.38], [-7.6, 6.4, 45.19], [-3.99, 4.98, 44.36], [-6.69, 5.11, 44.05], [-8.28, 0.0, 43.64], [-4.81, 6.14, 42.2], [-10.16, 6.34, 41.79], [-7.46, 6.21, 41.47], [-4.13, 5.18, 40.66], [-5.91, 4.02, 40.49], [-5.18, 6.67, 39.77], [-6.92, 1.76, 39.12], [-7.65, 6.47, 38.4], [-5.86, 0.26, 38.24], [-5.72, 3.75, 37.42], [-4.95, 6.34, 37.11], [-10.02, 6.14, 36.7], [-6.55, 4.92, 35.26], [-8.42, 0.2, 34.85], [-5.7, 0.03, 34.66], [-5.96, 3.83, 33.74], [-4.11, 5.22, 33.6], [-6.71, 5.44, 32.72], [-8.59, 0.52, 32.23], [-9.42, 5.31, 31.49], [-7.64, 6.42, 31.32], [-7.48, 2.45, 29.51], [-6.81, 5.09, 30.09], [-8.46, 7.34, 29.77], [-10.06, 2.52, 49.15], [-1.37, 4.97, 48.68], [-9.16, 4.93, 48.29], [-9.3, 1.44, 47.73], [-7.62, 2.76, 47.52], [-10.35, 2.94, 46.69], [-1.71, 5.45, 46.08], [-9.38, 5.24, 45.38], [-0.65, 3.95, 45.19], [-7.46, 2.52, 44.36], [-10.16, 2.66, 44.05], [-1.34, 4.91, 43.64], [-8.29, 3.69, 42.2], [-3.21, 3.89, 41.79], [-0.52, 3.75, 41.47], [-7.6, 2.72, 40.66], [-9.38, 1.56, 40.49], [-8.65, 4.21, 39.77], [-10.39, 6.67, 39.12], [-0.7, 4.02, 38.4], [-9.34, 5.18, 38.24], [-9.2, 1.3, 37.42], [-8.42, 3.88, 37.11], [-3.07, 3.69, 36.7], [-10.02, 2.46, 35.26], [-1.48, 5.11, 34.85], [-9.2, 4.99, 34.62], [-9.24, 1.55, 33.73], [-7.68, 2.83, 33.66], [-10.41, 2.84, 32.65], [-1.75, 5.43, 32.12], [-2.43, 2.79, 31.22], [-0.63, 4.0, 31.16], [-0.54, 0.29, 30.82], [-10.18, 2.74, 29.87], [-1.18, 5.08, 29.61]], "relaxed_positions_A": [[-2.6, 2.09, 6.85], [-5.21, 7.15, 8.17], [-5.21, 3.57, 8.38], [-2.61, 0.22, 8.24], [-2.6, 5.4, 9.91], [-2.6, 1.71, 10.26], [-5.21, 3.68, 11.93], [-5.21, 0.0, 11.93], [-2.6, 3.68, 11.93], [-2.6, 1.84, 13.77], [-2.6, 5.53, 13.77], [-5.21, 0.0, 15.62], [-5.21, 3.68, 15.62], [-2.6, 0.0, 15.62], [-2.6, 5.53, 17.46], [-2.6, 1.84, 17.46], [-5.21, 3.68, 19.3], [-5.21, 0.0, 19.3], [-2.6, 3.68, 19.3], [-2.6, 1.84, 21.14], [-2.6, 5.53, 21.14], [-5.22, 0.04, 23.02], [-5.22, 3.64, 23.02], [-2.59, 0.03, 22.98], [-2.52, 5.38, 24.61], [-2.52, 1.77, 24.89], [-4.95, 3.43, 26.88], [-5.28, 7.32, 26.52], [-2.58, 3.99, 26.66], [-2.56, 6.11, 27.91], [-7.81, 2.09, 6.85], [-10.42, 7.15, 8.17], [-10.42, 3.57, 8.38], [-7.82, 0.22, 8.24], [-7.81, 5.4, 9.91], [-7.81, 1.71, 10.26], [0.0, 3.68, 11.93], [0.0, 0.0, 11.93], [-7.81, 3.68, 11.93], [-7.81, 1.84, 13.77], [-7.81, 5.53, 13.77], [0.0, 0.0, 15.62], [0.0, 3.68, 15.62], [-7.81, 0.0, 15.62], [-7.81, 5.53, 17.46], [-7.81, 1.84, 17.46], [0.0, 3.68, 19.3], [0.0, 0.0, 19.3], [-7.81, 3.68, 19.3], [-7.81, 1.84, 21.14], [-7.81, 5.53, 21.14], [-10.4, 0.05, 22.95], [-10.39, 3.65, 22.95], [-7.82, 7.32, 23.01], [-7.85, 5.44, 24.68], [-7.87, 1.83, 25.05], [-0.25, 3.46, 27.33], [0.05, 7.4, 26.54], [-7.8, 3.61, 27.05], [-7.77, 5.84, 28.0], [-3.14, 0.03, 49.14], [-4.86, 2.48, 48.67], [-2.23, 2.44, 48.28], [-2.37, 6.32, 47.72], [-0.7, 0.27, 47.51], [-3.43, 0.45, 46.68], [-5.2, 2.96, 46.07], [-2.45, 2.76, 45.37], [-4.14, 1.46, 45.18], [-0.53, 0.04, 44.35], [-3.23, 0.17, 44.04], [-4.83, 2.43, 43.63], [-1.36, 1.2, 42.18], [-6.71, 1.4, 41.78], [-4.01, 1.26, 41.46], [-0.67, 0.23, 40.65], [-2.46, 6.44, 40.48], [-1.73, 1.72, 39.76], [-3.46, 4.18, 39.11], [-4.19, 1.53, 38.39], [-2.41, 2.69, 38.23], [-2.27, 6.17, 37.41], [-1.5, 1.4, 37.1], [-6.56, 1.2, 36.69], [-3.1, -0.03, 35.24], [-4.97, 2.63, 34.84], [-2.28, 2.5, 34.48], [-2.39, 6.38, 33.7], [-0.74, 0.28, 33.53], [-3.45, 0.48, 32.71], [-5.12, 2.87, 32.21], [-5.81, 0.1, 31.26], [-4.18, 1.46, 31.06], [-4.29, 5.03, 30.92], [-3.14, 0.03, 30.11], [-4.84, 2.7, 29.61], [-6.61, 4.95, 49.14], [-8.34, 0.02, 48.67], [-5.7, -0.02, 48.28], [-5.84, 3.86, 47.72], [-4.17, 5.18, 47.51], [-6.9, 5.36, 46.68], [-8.67, 0.5, 46.07], [-5.92, 0.3, 45.37], [-7.61, 6.37, 45.18], [-4.01, 4.95, 44.35], [-6.71, 5.08, 44.04], [-8.3, -0.03, 43.63], [-4.83, 6.11, 42.18], [-10.18, 6.31, 41.78], [-7.48, 6.18, 41.46], [-4.15, 5.14, 40.65], [-5.93, 3.98, 40.48], [-5.2, 6.64, 39.76], [-6.94, 1.72, 39.11], [-7.66, 6.44, 38.39], [-5.88, 0.23, 38.23], [-5.74, 3.72, 37.41], [-4.97, 6.31, 37.1], [-10.04, 6.11, 36.69], [-6.57, 4.88, 35.24], [-8.44, 0.17, 34.84], [-5.73, 0.03, 34.53], [-5.97, 3.81, 33.71], [-4.17, 5.21, 33.57], [-6.82, 5.38, 32.78], [-8.61, 0.47, 32.24], [-9.48, 5.31, 31.59], [-7.65, 6.37, 31.33], [-7.51, 2.31, 29.18], [-6.86, 5.0, 30.13], [-8.48, 7.24, 29.82], [-10.08, 2.49, 49.14], [-1.39, 4.93, 48.67], [-9.18, 4.89, 48.28], [-9.31, 1.41, 47.72], [-7.64, 2.72, 47.51], [-10.37, 2.91, 46.68], [-1.73, 5.41, 46.07], [-9.4, 5.21, 45.37], [-0.67, 3.92, 45.18], [-7.48, 2.49, 44.35], [-10.18, 2.62, 44.04], [-1.35, 4.88, 43.63], [-8.3, 3.65, 42.18], [-3.23, 3.85, 41.78], [-0.53, 3.72, 41.46], [-7.62, 2.69, 40.65], [-9.4, 1.53, 40.48], [-8.67, 4.18, 39.76], [-10.41, 6.63, 39.11], [-0.72, 3.98, 38.39], [-9.35, 5.14, 38.23], [-9.22, 1.26, 37.41], [-8.44, 3.85, 37.1], [-3.09, 3.65, 36.69], [-10.04, 2.43, 35.24], [-1.5, 5.08, 34.84], [-9.23, 4.97, 34.51], [-9.27, 1.52, 33.71], [-7.69, 2.78, 33.73], [-10.43, 2.86, 32.69], [-1.8, 5.38, 32.13], [-2.43, 2.75, 31.29], [-0.64, 3.99, 31.17], [-0.52, 0.26, 30.74], [-10.18, 2.75, 29.89], [-1.19, 5.1, 29.65]], "largest_force_eV_per_A": 0.036}, "notes_on_the_results": {"warnings": ["Sr₃BiN's bare levels, and so the dipole, are those of its partly filled plane, and may be far from a real surface's. So may the line-up, where the crystals hardly bond.", "In the slab of BaMgF₄, the elements' potentials have shifted from the bulk's by amounts that differ by 0.30 eV, and their mean places its edges.", "The joined cell has rearranged, moving an atom of Ba in BaMgF₄ by 1.3 Å, and another search could end elsewhere.", "The comparison with measurements had no search of the whole zone, and took every spin–orbit shift from r²SCAN, so it doesn't test how the edges of Sr₃BiN are found here."]}, "run_times": ["structure search with the learned potential PET-MAD and D3 (168 atoms): 561 s on 16 vCPUs (AMD EPYC).", "r²SCAN+rVV10 potentials and edges of a bulk crystal in our DFT code, 2 runs (5 to 12 atoms): 5 to 6 s each on 16 vCPUs (AMD EPYC).", "HSE06 band edges of a bulk crystal in our DFT code, 2 runs (5 to 12 atoms): 6 to 13 s each on 16 vCPUs (AMD EPYC).", "r²SCAN+rVV10 relaxation of a slab in our DFT code, 3 runs (60 to 168 atoms): 68 to 1,112 s each on 16 vCPUs (Intel Xeon).", "r²SCAN+rVV10 single point of a slab in our DFT code, 3 runs (60 to 168 atoms): 43 to 316 s each on 16 vCPUs (Intel Xeon).", "HSE06 band edges of Sr₃BiN, at listed points and over the zone, in our DFT code (5 atoms): 8 s on 16 vCPUs (AMD EPYC).", "HSE06 band edges of Sr₃BiN over the zone, without and with spin–orbit coupling, each started from r²SCAN, in our DFT code (5 atoms): 65 s on 16 vCPUs (Intel Xeon).", "HSE06 band edges of BaMgF₄, at listed points and over the zone, in our DFT code (12 atoms): 27 s on 16 vCPUs (AMD EPYC)."]}